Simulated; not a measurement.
{"series": "Pairs of Y on a site of Hf with a defect on a site of Si in zircon-type HfSiO4, at the charge -2", "what_changes": "the partner", "about": "These values are gathered from the members' own records, and the series may have further members that aren't given here. A pair of members is compared in the methods that have both. The methods disagree on it if two put it in opposite orders, each by more than any stated margin, and it's otherwise too close to tell if one is within that margin. Signs are counted likewise. A percentage is null where the mean size is within the margin. Agreement between methods doesn't show that they're right.", "quantities": [{"quantity": "the relaxation volume with the Fermi level tied to the valence band's edge, in Å³", "methods_and_checks": ["Plane-wave PAW DFT, from supercells' stresses, with each method on its own lattice. Against measurements, and as a share of their mean size, HSE06 missed the volumes of 12 dopants in Si, Ge, GaAs and diamond by 20% on average, the pressure shifts of 16 levels in Si, Ge, GaAs and InP by 19%, and the traceless dipoles of 6 defects in Si and diamond by 26%, with every clear sign right. Most of those levels' shifts are largely the band's own. No other host was checked, and so no oxide or nitride."], "members": [{"member": "B on a site of Si", "note": "In the search this pair lay above its separated parts at every Fermi level, so it isn't bound, and would last only while they can't move.", "HSE06": 3.2, "DD-r²SCAN": 3.3, "r²SCAN": 3.4}, {"member": "P on a site of Si", "HSE06": 14.3, "DD-r²SCAN": 13.9, "r²SCAN": 14.3, "HSEsol": 13.3}], "agreement": {"margin": 0.7, "all methods": {"on_each_member's_sign": {"agree": 2, "disagree": 0}, "on_each_pair's_order": {"agree": 1, "disagree": 0}}, "DD-r²SCAN against HSE06": {"on_each_member's_sign": {"agree": 2, "disagree": 0}, "on_each_pair's_order": {"agree": 1, "disagree": 0}, "mean_difference": -0.15, "mean_absolute_difference_as_percent_of_the_mean_size": 2.9, "mean_absolute_difference_in_changes_between_members_as_percent_of_their_mean_size": 4.5}, "r²SCAN against HSE06": {"on_each_member's_sign": {"agree": 2, "disagree": 0}, "on_each_pair's_order": {"agree": 1, "disagree": 0}, "mean_difference": 0.1, "mean_absolute_difference_as_percent_of_the_mean_size": 1.1, "mean_absolute_difference_in_changes_between_members_as_percent_of_their_mean_size": 1.8}}}]}